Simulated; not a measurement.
{"property": "energy of slip along a plane", "host": "CuAl2", "host_structure": "C16", "slip": "slip by 1/2[1 -1 1] on (1 1 0)", "series": ["The slip by 1/2[1 -1 1] on (1 1 0) in C16 crystals", "Slip in C16 CuAl2"], "definition": "It's the generalised stacking-fault energy: the excess over the perfect crystal, for each unit of area, as the crystal above a plane slips on that below. Its highest value is the unstable fault energy, and isn't a dislocation's Peierls barrier. On the straight path the atoms and the cell relax only along the normal. Its second half mirrors its first. No atom relaxes along the vector, and the plane keeps its smallest cell, so a lower route may exist. This slip was chosen for its wide gap and short vector, and needn't be one that the crystal uses. Where the plane has unlike gaps between its layers of atoms, the curve is for one of them, which the structure shows.", "method": "r²SCAN, with plane waves and PAW, in a leaning periodic cell of 30 atoms with no vacuum, and one slip plane in its 21 Å. The learned potential PET-MAD mapped 187 shifts, up to 1.7 Å to either side of the straight path, in each of 2 gaps between atomic planes, and chose the gap. It found no route over 4% lower, and r²SCAN's top fell by under 2% when it was shaken and freed sideways. The plane waves faded out smoothly about a cutoff of 450 eV, with Gaussian smearing of 0.2 eV, and energies are taken to zero width. It was relaxed on 7×7×2 k-points, and its energy is on 12×12×2. The DFT code's search for lower electronic states ran on each final structure, and included magnetic ones. PBEsol, RPBE and LDA repeated the highest points as single points on r²SCAN's structures, at 360, 360 and 360 eV. The structures were scaled by 1.001 for PBEsol, 1.020 for RPBE and 0.991 for LDA, which brings the pure host to that functional's own volume. There is no spin–orbit coupling, and no vibration or temperature. Neighbours are listed out to 3.12 Å, or to 1.22 times the nearest one's distance if that is more.", "known_errors": "The energy of slip hasn't been checked against measurements. Cells half as long again moved six curves' tops by 0.3% on average. A search on a wider grid, with about four times the points, found no lower unbroken path for any of 20 curves drawn at random.", "geometry_r2SCAN": {"vector_in_the_printed_cells_ang": [-2.4, -4.244, 0.0], "its_length_ang": 4.875, "gap_between_the_atomic_planes_ang": 1.352}, "straight_path": {"highest_energy_mJ_per_m2": {"r2SCAN": 1080, "PBEsol": 1152, "RPBE": 953, "LDA": 1191}, "its_share_of_the_vector": 0.42, "steepest_slope_r2SCAN_GPa": 8.61, "curve_r2SCAN": {"share_of_the_vector": [0.062, 0.125, 0.188, 0.25, 0.312, 0.375, 0.42, 0.438, 0.5], "energy_mJ_per_m2": [86.3, 295, 554, 795, 986, 1068, 1080, 1080, 1076], "restoring_stress_GPa": [5.14, 8.19, 8.46, 7.29, 4.65, 1.3, 0.12, -0.1, 0.0], "expansion_along_the_normal_ang": [0.04, 0.32], "shortest_distance_across_the_plane_ang": ["Cu–Al 2.48", "Cu–Al 2.46", "Cu–Al 2.47", "Cu–Al 2.49", "Cu–Al 2.52", "Cu–Al 2.56", "Cu–Al 2.57", "Cu–Al 2.58", "Al–Al 2.61"]}, "at_the_highest_point_r2SCAN": {"on_the_coarser_mesh_mJ_per_m2": 1077, "nearest_inequivalent_atoms": [{"element": "Al", "height_ang": -2.24, "neighbours_ang": "2 Cu at 2.540, 2 Cu at 2.626, 2 Al at 2.664, 1 Al at 2.692, 4 Al at 3.064"}, {"element": "Cu", "height_ang": -1.52, "neighbours_ang": "2 Cu at 2.414, 2 Al at 2.477, 2 Al at 2.504, 2 Al at 2.540"}, {"element": "Cu", "height_ang": -1.26, "neighbours_ang": "2 Cu at 2.414, 2 Al at 2.444, 1 Al at 2.570, 2 Al at 2.626, 1 Al at 2.720, 1 Al at 2.725, 1 Al at 2.892"}, {"element": "Al", "height_ang": -1.08, "neighbours_ang": "2 Cu at 2.444, 2 Cu at 2.477, 1 Al at 2.604, 1 Al at 2.640, 2 Al at 2.664, 1 Al at 2.839, 1 Al at 2.844"}, {"element": "Al", "height_ang": 1.08, "neighbours_ang": "1 Cu at 2.515, 1 Cu at 2.536, 1 Al at 2.604, 1 Al at 2.703, 2 Al at 2.852, 1 Cu at 2.892, 2 Al at 3.037"}, {"element": "Al", "height_ang": 1.09, "neighbours_ang": "1 Cu at 2.502, 1 Cu at 2.523, 1 Cu at 2.570, 1 Al at 2.640, 1 Al at 2.703, 2 Al at 2.852, 2 Al at 3.031"}], "cell_ang": [[4.8, 0.0, 0.0], [2.4, 4.244, 0.0], [1.392, -1.782, 21.561]], "atoms_ang": ["Al 2.400 3.473 0.676", "Al 2.400 0.770 0.677", "Al 4.800 2.122 2.011", "Cu 1.200 0.000 2.799", "Cu 3.600 0.000 2.791", "Al 2.400 2.122 3.556", "Al 4.800 3.473 4.908", "Al 4.800 0.770 4.902", "Al 2.400 2.122 6.248", "Cu 3.600 0.000 6.964", "Cu 1.200 0.000 7.224", "Al 4.800 2.122 7.405", "Al 6.192 1.691 9.563", "Al 3.792 3.232 9.578", "Al 3.792 0.339 10.843", "Cu 7.392 2.461 11.635", "Cu 4.992 2.461 11.660", "Al 6.192 0.339 12.416", "Al 3.792 1.691 13.762", "Al 3.792 -1.012 13.763", "Al 6.192 0.339 15.115", "Cu 4.992 2.461 15.879", "Cu 7.392 2.461 15.867", "Al 3.792 0.339 16.637", "Al 6.192 1.691 17.995", "Al 6.192 -1.012 17.995", "Al 3.792 0.339 19.337", "Cu 7.392 2.461 20.111", "Cu 4.992 2.461 20.119", "Al 6.192 0.339 20.870"]}}, "perfect_crystal_r2SCAN": {"space_group": "I4/mcm (140)", "unstrained_cell_to_which_the_indices_refer": {"a_ang": 6.002, "b_ang": 6.002, "c_ang": 4.8, "alpha": 90.0, "beta": 90.0, "gamma": 90.0}, "bulk_modulus_at_fixed_shape_and_sites_GPa": 114, "atoms": [{"element": "Al", "neighbours_ang": "4 Cu at 2.556, 1 Al at 2.703, 2 Al at 2.852, 4 Al at 3.068", "bader_charge_e": 1.05}, {"element": "Cu", "neighbours_ang": "2 Cu at 2.400, 8 Al at 2.556", "bader_charge_e": -2.11}]}, "run_times": ["r²SCAN relaxation of the perfect crystal, in the DFT code (6 atoms): 59 s on 8 vCPUs (AMD EPYC).", "a search of paths of slip on the learned potential PET-MAD (18 atoms): 87 s on 16 vCPUs (AMD EPYC).", "r²SCAN single points of the perfect crystal, in the DFT code (30 atoms): 245 s on 8 vCPUs (AMD EPYC).", "r²SCAN relaxations and single points along a slip, in the DFT code, 10 runs (30 atoms): 173 to 307 s each on 16 vCPUs (AMD EPYC).", "PBEsol search for the perfect crystal's volume, in the DFT code (6 atoms): 10 s on 8 vCPUs (AMD EPYC).", "PBEsol single points on r²SCAN's structures, in the DFT code (30 atoms): 129 s on 16 vCPUs (AMD EPYC).", "RPBE search for the perfect crystal's volume, in the DFT code (6 atoms): 20 s on 8 vCPUs (AMD EPYC).", "RPBE single points on r²SCAN's structures, in the DFT code (30 atoms): 118 s on 16 vCPUs (AMD EPYC).", "LDA search for the perfect crystal's volume, in the DFT code (6 atoms): 15 s on 8 vCPUs (AMD EPYC).", "LDA single points on r²SCAN's structures, in the DFT code (30 atoms): 105 s on 16 vCPUs (AMD EPYC)."]}